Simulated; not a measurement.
{"material": "P4/mmm PdHg(110) on Ia-3 Lu₂O₃(110)", "family": "metals on semiconductors and insulators", "design": {"substrate": "Lu2O3", "film": "PdHg", "fit": 1}, "method": "One abrupt interface between two stoichiometric slabs in vacuum, at 0 K, with the film strained to the substrate. Indices are on the axes of each space group's standard setting. Each crystal was relaxed beforehand in r²SCAN+rVV10 in VASP. The learned potential PET-MAD ranked its faces and endings, and with D3 chose the arrangement, and but for magnetic metals and some other magnets set the film's thinning and inner displacements and each slab's far face, which DFT holds as they are. r²SCAN+rVV10 in our DFT code (PAW, 480 eV, dipole correction) relaxed up to 6 Å on each side of the interface, and the same atoms of each slab alone, for up to three pairs of endings. The values are those of the pair with the highest work of separation less the cost of its two cuts, which is the potential's less what the bare slabs gain in DFT. Band edges are those of the unstrained bulk crystals in HSE06, plus any spin–orbit shift from r²SCAN in VASP, lined up by the atoms' potentials in each slab's middle, and followed to the interface along any field there.", "check_against_measurements": {"summary": "The barriers were compared with published measurements on 249 pairs, whatever face was measured and with a pair's two barriers related by its measured gap, and were 0.45 eV off for electrons and 0.53 for holes (root mean square), with the largest misses on wide gaps. Their differences between two substrates under one metal beat predicting none, though for electrons only narrowly without the gaps of over 5 eV, but those between two metals on one substrate didn't: they were 0.44 eV off against 0.38, though 70% of those measured at 0.2 eV or more had the right sign. The works were compared with those of 62 pairs, mostly from liquid drops on ceramics or glass and then raised by 28% (the median by which the solid metals' calculated surface energies exceed their liquids' measured surface tensions), and were 0.76 J/m² too high on average, most of all on nitrides, SiC and diamond, and their differences were worse than predicting none (1.04 against 0.54 J/m²). The dipole is unchecked. Where two metals' barriers were calculated to differ by 0.65 eV or more, the measured difference was typically a third of that, so a ranking of metals is the calculation's, and may not hold in real contacts. The 25 electron barriers that were calculated at 0.6 eV or less, with 1.5 eV or more for holes, were 0.5 eV too low on average. About a fifth of the library was added after this comparison: most of its magnets, ordered alloys and semimetals, every crystal of over 24 atoms, and those with Pr, Nd or a noble gas. Eleven electron barriers with those metals, seven of them Cr's, were then 0.77 eV off, or 0.43 without Cr on BN, which was 2.2 eV too low. Three more were stopped unfinished.", "properties": {"electron barrier": {"bar": "missed, with an error in a change of substrate of 0.63 eV, against a bar of 0.40 and 1.31 for predicting no change", "least_change_taken_as_resolved": "0.65 eV"}, "hole barrier": {"bar": "missed, with an error in a change of substrate of 0.80 eV, against a bar of 0.40 and 1.71 for predicting no change", "least_change_taken_as_resolved": "0.8 eV"}}, "failed": {"a barrier's change between two metals on one substrate": "an error of 0.44 eV, against a bar of 0.40 and 0.38 for predicting no change", "work of separation": "an error in a change of 1.04 J/m², against a bar of 0.45 and 0.54 for predicting no change"}}, "warnings": ["The 4f electrons of Lu are held in the core, as for a trivalent atom, by pslibrary's PAW files with an added f projector that was set by agreement with VASP.", "Only those faces of Lu₂O₃ that have small cells were tried, so it may have one of lower energy.", "Nothing tests how far the two crystals would react in time, or whether this interface could be grown. Other faces, endings or oxygen contents can give very different values."], "caution": "Some of these results are doubtful; see the notes after them.", "substrate": {"formula": "Lu2O3", "space_group": "Ia-3", "face": "(110)", "cells_in_the_ending": 1, "outer_planes_before_relaxing": "LuO₃, Lu₃O₂ at 0.4 Å, O at 0.6 Å, Lu₃O₃ at 2.0 Å", "on_the_relaxed_bare_face": "each element's outermost atom lies at a depth of 0.0 Å for O and 0.2 Å for Lu", "hse06_gap_eV": 5.72, "r2scan_rvv10_gap_without_spin_orbit_coupling_eV": 4.64, "spin_orbit_coupling_included": true, "bare_ionisation_energy_eV": 6.21, "bare_electron_affinity_eV": 0.5}, "film": {"formula": "PdHg", "space_group": "P4/mmm", "face": "(110)", "cells_in_the_ending": 1, "outer_planes_before_relaxing": "PdHg, PdHg at 2.1 Å", "on_the_relaxed_bare_face": "each element's outermost atom lies at a depth of 0.0 Å for Hg and 0.3 Å for Pd", "note": "The lattice lengths are the unstrained crystal's, and the bare levels the strained film's.", "bare_work_function_eV": 4.5}, "fit": "9 cells of PdHg(110) on 2 of Lu₂O₃(110), with [1-12] along [1-1-1], in 148.3 Å² and 308 atoms; the film is strained by +3.1% and −1.6% in the plane and −0.8% along its normal", "values": {"electron_barrier_eV": 2.91, "hole_barrier_eV": 2.8, "work_of_separation_J_per_m2": 0.92, "shortest_distance_across_A": 2.27, "interface_dipole_eV": 1.09}, "standard_errors": {"electron_barrier_eV": 0.03, "hole_barrier_eV": 0.03, "interface_dipole_eV": 0.07, "shortest_distance_across_A": 0.02}, "definitions": {"electron_barrier_eV": "The substrate's conduction edge less the Fermi level.", "hole_barrier_eV": "The Fermi level less the substrate's valence edge.", "work_of_separation_J_per_m2": "The energy to part the interface into two relaxed slabs, with the film still strained.", "shortest_distance_across_A": "The shortest distance between an atom of the substrate and one of the film.", "interface_dipole_eV": "How far joining raises the film's levels against the substrate's, from where a common vacuum level puts them.", "standard_errors": "Rough allowances for tied endings, a field in a slab, charge in r²SCAN's bands or a semimetal's gap on the k-mesh. They aren't statistical, and leave out the method's own error."}, "search": ["the learned potential PET-MAD, with D3's dispersion, relaxed 32 placings of 2 pairs of endings, and has a work of separation of 0.88 J/m² for this one", "Lu₂O₃ ends, before relaxing and in one cell of its face, in LuO₃, Lu₃O₂ at 0.4 Å, O at 0.6 Å, Lu₃O₃ at 2.0 Å", "PdHg ends, before relaxing and in one cell of its face, in PdHg, PdHg at 2.1 Å", "PdHg's (110) is (100) on the fcc-like axes that are often used for it"], "other_endings": ["in the same DFT with Lu₂O₃ ending in Lu₃O₃, LuO₃ at 0.4 Å, LuO₃ at 1.8 Å, Lu₃O₂ at 2.2 Å, which ranks 0.01 J/m² behind: electron barrier 2.98 eV, hole barrier 2.74 eV, dipole +1.23 eV and work of separation 0.91 J/m², with a bare ionisation energy of 6.00 eV for Lu₂O₃ and Pd–O nearest across (its joined cell's furthest atom, of Pd, moved 0.37 Å)", "another pair of endings ties with the first, in this ranking or in the potential's alone, so its values could have come first"], "bonding": "shortest distance across 2.27 Å (Pd–O, the film's atom first); contacts within 1.17 times their covalent radii and 0.7 Å of both atoms' shortest: Pd–O 2.0 per nm² at 2.27–2.37 Å, Pd–Lu 4.0 per nm² at 2.79–3.48 Å, Hg–Lu 6.1 per nm² at 3.01–3.52 Å", "structure": {"cell_A": [[8.868, 0.0, 0.0], [2.956, 16.721, 0.0], [0.0, 0.0, 43.2]], "symbols": "Lu O O O Lu Lu O O O Lu O Lu O O Lu Lu O O Lu O Lu O O O Lu Lu O O O Lu O Lu O O Lu Lu O O Lu O Lu O O O Lu Lu O O O Lu O Lu O O Lu Lu O O Lu O Lu O O O Lu Lu O O O Lu O Lu O O Lu Lu O O Lu O Lu O O O Lu Lu O O O Lu O Lu O O Lu Lu O O Lu O Lu O O O Lu Lu O O O Lu O Lu O O Lu Lu O O Lu O Lu O O O Lu Lu O O O Lu O Lu O O Lu Lu O O Lu O Lu O O O Lu Lu O O O Lu O Lu O O Lu Lu O O Lu O Lu O O O Lu Lu O O O Lu O Lu O O Lu Lu O O Lu O Lu O O O Lu Lu O O O Lu O Lu O O Lu Lu O O Lu O Pd Hg Pd Hg Pd Hg Pd Hg Pd Hg Pd Hg Pd Hg Pd Hg Pd Hg Pd Hg Pd Hg Pd Hg Pd Hg Pd Hg Pd Hg Pd Hg Pd Hg Pd Hg Pd Hg Pd Hg Pd Hg Pd Hg Pd Hg Pd Hg Pd Hg Pd Hg Pd Hg Pd Hg Pd Hg Pd Hg Pd Hg Pd Hg Pd Hg Pd Hg Pd Hg Pd Hg Pd Hg Pd Hg Pd Hg Pd Hg Pd Hg Pd Hg Pd Hg Pd Hg Pd Hg Pd Hg Pd Hg Pd Hg Pd Hg Pd Hg Pd Hg Pd Hg Pd Hg Pd Hg", "substrate_atoms": 200, "positions_from_the_learned_potential_A": [[1.67, 4.94, 6.72], [5.23, 7.74, 6.65], [4.97, 0.75, 6.65], [3.8, 4.96, 6.73], [4.21, 2.81, 6.92], [7.16, 7.02, 6.94], [6.28, 3.16, 7.04], [1.95, 2.93, 6.99], [8.43, 5.33, 6.82], [7.05, 1.13, 7.1], [8.13, 8.27, 8.26], [4.24, 6.38, 8.23], [1.95, 6.17, 8.39], [8.4, 2.19, 8.55], [7.43, 4.14, 8.48], [7.36, 16.69, 8.56], [6.37, 6.11, 8.66], [3.9, 2.1, 8.91], [1.64, 1.95, 8.86], [6.57, 0.08, 8.92], [7.58, 7.15, 10.22], [6.37, 3.15, 10.27], [3.95, 5.44, 10.24], [8.42, 5.08, 10.36], [1.68, 5.51, 10.46], [7.56, 1.33, 10.43], [1.97, 3.37, 10.52], [9.68, 7.6, 10.61], [0.82, 0.75, 10.62], [4.25, 3.29, 10.67], [3.79, 8.36, 11.94], [7.19, 4.32, 12.02], [6.62, 6.5, 12.03], [3.66, 1.77, 12.18], [4.43, 6.27, 12.26], [1.48, 2.09, 12.26], [8.16, 2.41, 12.35], [2.25, 6.04, 12.5], [1.67, 8.22, 12.5], [5.08, 4.18, 12.58], [7.59, 0.91, 13.83], [2.12, 3.41, 13.91], [8.04, 4.95, 13.92], [0.97, 0.82, 14.0], [7.19, 7.04, 14.07], [4.24, 2.86, 14.07], [9.32, 7.46, 14.15], [4.94, 7.13, 14.23], [5.46, 1.05, 14.24], [1.28, 5.36, 14.31], [5.21, 4.09, 15.57], [1.28, 2.23, 15.64], [7.9, 2.05, 15.65], [2.51, 6.41, 15.8], [4.43, -0.0, 15.88], [7.39, 4.18, 15.88], [3.4, 1.95, 15.97], [6.88, 6.31, 16.12], [4.63, 6.13, 16.12], [9.57, 4.27, 16.2], [4.63, 3.0, 17.45], [9.32, 7.31, 17.53], [0.97, 1.23, 17.54], [5.46, 0.9, 17.62], [7.59, 1.32, 17.7], [1.67, 5.5, 17.7], [4.94, 7.54, 17.77], [6.74, 3.41, 17.85], [3.79, 4.95, 17.86], [7.19, 7.45, 17.94], [0.81, 4.17, 19.18], [4.24, 0.15, 19.3], [3.68, 2.34, 19.3], [6.62, 5.94, 19.45], [1.48, 2.08, 19.54], [4.44, 6.28, 19.52], [2.25, 6.59, 19.59], [8.14, 1.82, 19.79], [7.58, 4.03, 19.76], [5.07, 16.71, 19.85], [1.7, 5.11, 21.11], [5.07, 7.6, 21.21], [5.08, 0.79, 21.22], [3.94, 5.01, 21.22], [4.26, 2.9, 21.4], [7.18, 7.03, 21.44], [6.41, 3.28, 21.5], [2.01, 2.96, 21.5], [8.44, 5.22, 21.52], [7.23, 1.19, 21.73], [8.16, 8.35, 22.79], [4.22, 6.46, 22.88], [2.01, 6.28, 22.85], [8.52, 2.29, 23.04], [7.48, 4.2, 23.09], [1.49, 8.34, 23.06], [6.26, 5.91, 23.16], [3.92, 2.23, 23.44], [1.73, 1.93, 23.32], [6.54, 0.05, 23.57], [7.58, 13.3, 6.72], [11.14, 16.1, 6.65], [2.01, 9.11, 6.65], [9.72, 13.32, 6.73], [10.13, 11.17, 6.92], [4.2, 15.38, 6.94], [3.32, 11.52, 7.04], [7.86, 11.29, 6.99], [5.47, 13.69, 6.82], [4.1, 9.49, 7.1], [5.17, 16.63, 8.26], [10.15, 14.74, 8.23], [7.86, 14.53, 8.39], [5.45, 10.55, 8.55], [4.47, 12.5, 8.48], [10.31, 8.33, 8.56], [3.42, 14.47, 8.66], [9.82, 10.46, 8.91], [7.55, 10.31, 8.86], [3.61, 8.45, 8.92], [4.62, 15.51, 10.22], [3.41, 11.51, 10.27], [9.87, 13.8, 10.24], [5.47, 13.44, 10.36], [7.59, 13.87, 10.46], [4.61, 9.69, 10.43], [7.88, 11.73, 10.52], [6.72, 15.96, 10.61], [6.73, 9.11, 10.62], [10.16, 11.65, 10.67], [9.7, 16.72, 11.94], [4.24, 12.68, 12.02], [3.66, 14.86, 12.03], [9.57, 10.13, 12.18], [10.35, 14.63, 12.26], [7.39, 10.45, 12.26], [5.21, 10.77, 12.35], [8.16, 14.4, 12.5], [7.59, 16.58, 12.5], [10.99, 12.55, 12.58], [4.63, 9.27, 13.83], [8.04, 11.77, 13.91], [5.08, 13.31, 13.92], [6.88, 9.18, 14.0], [4.24, 15.4, 14.07], [10.15, 11.22, 14.07], [6.36, 15.82, 14.15], [10.85, 15.49, 14.23], [2.51, 9.41, 14.24], [7.19, 13.72, 14.31], [2.25, 12.45, 15.57], [7.19, 10.59, 15.64], [4.94, 10.41, 15.65], [8.42, 14.77, 15.8], [10.35, 8.36, 15.88], [4.43, 12.54, 15.88], [9.32, 10.31, 15.97], [3.93, 14.68, 16.12], [10.54, 14.49, 16.12], [6.62, 12.63, 16.2], [10.54, 11.36, 17.45], [6.36, 15.67, 17.53], [6.88, 9.59, 17.54], [2.51, 9.26, 17.62], [4.63, 9.68, 17.7], [7.59, 13.86, 17.7], [10.85, 15.9, 17.77], [3.79, 11.78, 17.85], [9.7, 13.31, 17.86], [4.24, 15.81, 17.94], [6.72, 12.54, 19.18], [10.16, 8.5, 19.29], [9.59, 10.69, 19.28], [3.65, 14.31, 19.45], [7.39, 10.44, 19.53], [10.34, 14.64, 19.52], [8.16, 14.96, 19.59], [5.19, 10.2, 19.77], [4.62, 12.4, 19.75], [8.04, 8.34, 19.85], [7.59, 13.46, 21.1], [10.93, 15.94, 21.24], [2.18, 9.12, 21.18], [9.83, 13.36, 21.22], [10.19, 11.24, 21.36], [4.2, 15.42, 21.43], [3.45, 11.66, 21.49], [7.93, 11.31, 21.48], [5.45, 13.6, 21.51], [4.31, 9.58, 21.73], [2.24, 0.02, 22.76], [10.06, 14.79, 22.9], [7.87, 14.67, 22.8], [5.59, 10.73, 23.05], [4.49, 12.6, 23.08], [7.38, 16.72, 23.09], [3.26, 14.3, 23.18], [9.86, 10.51, 23.34], [7.69, 10.3, 23.32], [3.68, 8.45, 23.53], [2.53, 4.78, 36.21], [2.04, 1.99, 36.55], [3.68, 2.92, 34.25], [0.89, 3.85, 34.22], [2.53, 4.78, 32.12], [2.04, 2.0, 32.13], [3.7, 2.92, 30.04], [0.87, 3.85, 30.02], [2.51, 4.76, 27.94], [2.1, 2.02, 27.93], [3.58, 2.79, 25.69], [0.89, 3.97, 25.65], [4.5, 15.92, 36.21], [4.01, 13.14, 36.55], [5.65, 14.07, 34.25], [2.86, 15.0, 34.22], [4.5, 15.93, 32.12], [4.01, 13.14, 32.13], [5.7, 14.09, 30.0], [2.84, 15.0, 30.03], [4.46, 15.91, 27.95], [4.03, 13.14, 27.96], [5.68, 13.89, 25.91], [3.05, 15.07, 25.62], [8.11, 2.92, 36.21], [7.62, 0.13, 36.55], [0.4, 1.06, 34.25], [6.47, 1.99, 34.22], [8.11, 2.93, 32.12], [7.62, 0.14, 32.13], [0.41, 1.07, 30.01], [6.48, 1.99, 30.01], [8.11, 2.95, 27.9], [7.61, 0.16, 27.9], [0.45, 1.15, 25.98], [6.52, 2.04, 25.58], [3.52, 10.35, 36.21], [3.02, 7.56, 36.55], [4.67, 8.5, 34.25], [1.87, 9.43, 34.22], [3.52, 10.36, 32.12], [3.02, 7.57, 32.13], [4.64, 8.49, 30.04], [1.85, 9.42, 30.01], [3.51, 10.36, 27.94], [3.03, 7.56, 27.91], [4.51, 8.33, 25.69], [1.83, 9.57, 25.81], [10.08, 14.07, 36.21], [9.59, 11.28, 36.55], [2.37, 12.21, 34.25], [8.44, 13.14, 34.22], [10.08, 14.07, 32.12], [9.59, 11.29, 32.13], [2.38, 12.22, 30.05], [8.45, 13.15, 30.01], [10.12, 14.13, 27.83], [9.63, 11.37, 27.97], [2.46, 12.29, 25.91], [8.5, 13.09, 25.51], [4.83, 1.06, 36.21], [7.29, 14.99, 36.55], [8.94, 15.93, 34.25], [3.19, 0.14, 34.22], [4.83, 1.07, 32.12], [7.29, 15.0, 32.13], [8.93, 15.93, 30.01], [3.21, 0.12, 29.98], [4.87, 1.04, 27.85], [7.41, 14.96, 27.82], [9.12, 15.91, 25.74], [6.06, 16.69, 25.81], [9.1, 8.49, 36.21], [8.61, 5.71, 36.55], [1.38, 6.64, 34.25], [7.46, 7.57, 34.22], [9.1, 8.5, 32.12], [8.61, 5.71, 32.13], [1.39, 6.64, 30.02], [7.44, 7.56, 30.0], [9.08, 8.5, 27.9], [8.61, 5.75, 27.92], [1.35, 6.73, 25.89], [7.43, 7.56, 25.52], [6.8, 12.21, 36.21], [6.31, 9.42, 36.55], [7.95, 10.35, 34.25], [5.16, 11.28, 34.22], [6.8, 12.22, 32.12], [6.31, 9.43, 32.13], [7.93, 10.34, 29.99], [5.18, 11.28, 30.02], [6.81, 12.2, 27.92], [6.18, 9.33, 27.88], [7.93, 10.37, 26.1], [5.15, 11.13, 25.72], [5.82, 6.63, 36.21], [5.32, 3.85, 36.55], [6.97, 4.78, 34.25], [4.17, 5.71, 34.22], [5.81, 6.64, 32.12], [5.32, 3.85, 32.13], [6.94, 4.78, 29.99], [4.18, 5.71, 30.01], [5.78, 6.61, 27.84], [5.26, 3.79, 27.88], [6.99, 4.77, 25.95], [4.11, 5.54, 25.75]], "relaxed_positions_A": [[1.67, 4.94, 6.72], [5.23, 7.74, 6.65], [4.97, 0.75, 6.65], [3.8, 4.96, 6.73], [4.21, 2.81, 6.92], [7.16, 7.02, 6.94], [6.28, 3.16, 7.04], [1.95, 2.93, 6.99], [8.43, 5.33, 6.82], [7.05, 1.13, 7.1], [8.13, 8.27, 8.26], [4.24, 6.38, 8.23], [1.95, 6.17, 8.39], [8.4, 2.19, 8.55], [7.43, 4.14, 8.48], [7.36, 16.69, 8.56], [6.37, 6.11, 8.66], [3.9, 2.1, 8.91], [1.64, 1.95, 8.86], [6.57, 0.08, 8.92], [7.58, 7.15, 10.22], [6.37, 3.15, 10.27], [3.95, 5.44, 10.24], [8.42, 5.08, 10.36], [1.68, 5.51, 10.46], [7.56, 1.33, 10.43], [1.97, 3.37, 10.52], [9.68, 7.6, 10.61], [0.82, 0.75, 10.62], [4.25, 3.29, 10.67], [3.79, 8.36, 11.94], [7.19, 4.32, 12.02], [6.62, 6.5, 12.03], [3.66, 1.77, 12.18], [4.43, 6.27, 12.26], [1.48, 2.09, 12.26], [8.16, 2.41, 12.35], [2.25, 6.04, 12.5], [1.67, 8.22, 12.5], [5.08, 4.18, 12.58], [7.59, 0.91, 13.83], [2.12, 3.41, 13.91], [8.04, 4.95, 13.92], [0.97, 0.82, 14.0], [7.19, 7.04, 14.07], [4.24, 2.86, 14.07], [9.32, 7.46, 14.15], [4.94, 7.13, 14.23], [5.46, 1.05, 14.24], [1.28, 5.36, 14.31], [5.21, 4.09, 15.57], [1.28, 2.23, 15.64], [7.9, 2.05, 15.65], [2.51, 6.41, 15.8], [4.43, 0.0, 15.88], [7.39, 4.18, 15.88], [3.4, 1.95, 15.97], [6.88, 6.31, 16.12], [4.63, 6.13, 16.12], [9.57, 4.27, 16.2], [4.63, 3.0, 17.45], [9.32, 7.31, 17.53], [0.97, 1.23, 17.54], [5.46, 0.9, 17.62], [7.59, 1.32, 17.7], [1.67, 5.5, 17.7], [4.94, 7.54, 17.77], [6.74, 3.41, 17.85], [3.79, 4.95, 17.86], [7.19, 7.45, 17.94], [0.83, 4.17, 19.18], [4.23, 0.14, 19.26], [3.67, 2.32, 19.27], [6.62, 5.95, 19.43], [1.48, 2.08, 19.5], [4.44, 6.28, 19.49], [2.26, 6.6, 19.57], [8.16, 1.84, 19.76], [7.6, 4.03, 19.73], [5.06, 16.71, 19.82], [1.71, 5.11, 21.07], [5.07, 7.6, 21.17], [5.09, 0.8, 21.17], [3.93, 5.01, 21.18], [4.26, 2.89, 21.33], [7.18, 7.01, 21.38], [6.4, 3.27, 21.44], [2.02, 2.96, 21.44], [8.44, 5.21, 21.48], [7.23, 1.19, 21.66], [8.16, 8.33, 22.74], [4.23, 6.47, 22.8], [2.03, 6.3, 22.78], [8.51, 2.27, 22.99], [7.47, 4.19, 23.01], [1.49, 8.34, 22.98], [6.25, 5.89, 23.08], [3.89, 2.19, 23.36], [1.73, 1.92, 23.23], [6.53, 0.06, 23.48], [7.58, 13.3, 6.72], [11.14, 16.1, 6.65], [2.01, 9.11, 6.65], [9.72, 13.32, 6.73], [10.13, 11.17, 6.92], [4.2, 15.38, 6.94], [3.32, 11.52, 7.04], [7.86, 11.29, 6.99], [5.47, 13.69, 6.82], [4.1, 9.49, 7.1], [5.17, 16.63, 8.26], [10.15, 14.74, 8.23], [7.86, 14.53, 8.39], [5.45, 10.55, 8.55], [4.47, 12.5, 8.48], [10.31, 8.33, 8.56], [3.42, 14.47, 8.66], [9.82, 10.46, 8.91], [7.55, 10.31, 8.86], [3.61, 8.45, 8.92], [4.62, 15.51, 10.22], [3.41, 11.51, 10.27], [9.87, 13.8, 10.24], [5.47, 13.44, 10.36], [7.59, 13.87, 10.46], [4.61, 9.69, 10.43], [7.88, 11.73, 10.52], [6.72, 15.96, 10.61], [6.73, 9.11, 10.62], [10.16, 11.65, 10.67], [9.7, 16.72, 11.94], [4.24, 12.68, 12.02], [3.66, 14.86, 12.03], [9.57, 10.13, 12.18], [10.35, 14.63, 12.26], [7.39, 10.45, 12.26], [5.21, 10.77, 12.35], [8.16, 14.4, 12.5], [7.59, 16.58, 12.5], [10.99, 12.55, 12.58], [4.63, 9.27, 13.83], [8.04, 11.77, 13.91], [5.08, 13.31, 13.92], [6.88, 9.18, 14.0], [4.24, 15.4, 14.07], [10.15, 11.22, 14.07], [6.36, 15.82, 14.15], [10.85, 15.49, 14.23], [2.51, 9.41, 14.24], [7.19, 13.72, 14.31], [2.25, 12.45, 15.57], [7.19, 10.59, 15.64], [4.94, 10.41, 15.65], [8.42, 14.77, 15.8], [10.35, 8.36, 15.88], [4.43, 12.54, 15.88], [9.32, 10.31, 15.97], [3.93, 14.68, 16.12], [10.54, 14.49, 16.12], [6.62, 12.63, 16.2], [10.54, 11.36, 17.45], [6.36, 15.67, 17.53], [6.88, 9.59, 17.54], [2.51, 9.26, 17.62], [4.63, 9.68, 17.7], [7.59, 13.86, 17.7], [10.85, 15.9, 17.77], [3.79, 11.78, 17.85], [9.7, 13.31, 17.86], [4.24, 15.81, 17.94], [6.73, 12.53, 19.17], [10.15, 8.5, 19.26], [9.58, 10.67, 19.26], [3.65, 14.32, 19.44], [7.39, 10.44, 19.49], [10.34, 14.64, 19.49], [8.16, 14.96, 19.56], [5.21, 10.22, 19.75], [4.64, 12.4, 19.72], [8.03, 8.35, 19.83], [7.6, 13.46, 21.06], [10.94, 15.94, 21.2], [2.18, 9.14, 21.14], [9.83, 13.36, 21.19], [10.18, 11.24, 21.32], [4.2, 15.41, 21.37], [3.45, 11.65, 21.44], [7.94, 11.31, 21.43], [5.45, 13.6, 21.47], [4.3, 9.58, 21.66], [2.25, 0.0, 22.7], [10.07, 14.8, 22.82], [7.89, 14.67, 22.74], [5.58, 10.73, 22.99], [4.48, 12.59, 23.0], [7.37, 16.71, 23.01], [3.25, 14.3, 23.12], [9.83, 10.49, 23.29], [7.67, 10.28, 23.23], [3.66, 8.46, 23.45], [2.52, 4.77, 36.1], [2.03, 1.98, 36.44], [3.67, 2.91, 34.14], [0.88, 3.84, 34.12], [2.52, 4.78, 32.02], [2.03, 1.99, 32.02], [3.68, 2.91, 29.91], [0.85, 3.84, 29.91], [2.49, 4.78, 27.84], [2.1, 2.04, 27.78], [3.66, 2.78, 25.53], [0.9, 3.99, 25.55], [4.49, 15.92, 36.1], [4.0, 13.13, 36.44], [5.64, 14.06, 34.14], [2.85, 14.99, 34.12], [4.49, 15.92, 32.02], [4.0, 13.14, 32.02], [5.69, 14.08, 29.87], [2.84, 15.01, 29.93], [4.45, 15.93, 27.85], [4.03, 13.15, 27.84], [5.7, 13.89, 25.81], [3.06, 15.05, 25.52], [8.1, 2.91, 36.1], [7.61, 0.12, 36.44], [0.39, 1.06, 34.14], [6.46, 1.99, 34.12], [8.1, 2.92, 32.02], [7.61, 0.13, 32.02], [0.4, 1.07, 29.88], [6.47, 1.99, 29.9], [8.09, 2.94, 27.8], [7.61, 0.15, 27.78], [0.42, 1.15, 25.85], [6.5, 2.0, 25.49], [3.5, 10.34, 36.1], [3.01, 7.56, 36.44], [4.66, 8.49, 34.14], [1.86, 9.42, 34.12], [3.5, 10.35, 32.02], [3.01, 7.56, 32.02], [4.62, 8.48, 29.91], [1.84, 9.42, 29.92], [3.49, 10.37, 27.84], [3.01, 7.57, 27.77], [4.5, 8.34, 25.56], [1.83, 9.6, 25.7], [10.07, 14.06, 36.1], [9.58, 11.27, 36.44], [2.36, 12.2, 34.14], [8.43, 13.13, 34.12], [10.07, 14.07, 32.02], [9.58, 11.28, 32.02], [2.38, 12.23, 29.93], [8.45, 13.14, 29.91], [10.12, 14.12, 27.76], [9.62, 11.37, 27.85], [2.45, 12.3, 25.82], [8.49, 13.09, 25.46], [4.82, 1.05, 36.1], [7.28, 14.99, 36.44], [8.93, 15.92, 34.14], [3.18, 0.13, 34.12], [4.82, 1.06, 32.02], [7.28, 14.99, 32.02], [8.93, 15.93, 29.9], [3.19, 0.13, 29.89], [4.86, 1.02, 27.77], [7.4, 14.97, 27.73], [9.14, 15.87, 25.64], [6.05, 16.7, 25.72], [9.09, 8.48, 36.1], [8.6, 5.7, 36.44], [1.37, 6.63, 34.14], [7.45, 7.56, 34.12], [9.09, 8.49, 32.02], [8.6, 5.7, 32.02], [1.38, 6.64, 29.89], [7.43, 7.56, 29.9], [9.07, 8.51, 27.81], [8.59, 5.75, 27.81], [1.28, 6.78, 25.78], [7.35, 7.55, 25.42], [6.79, 12.2, 36.1], [6.3, 9.41, 36.44], [7.94, 10.35, 34.14], [5.15, 11.28, 34.12], [6.79, 12.21, 32.02], [6.3, 9.42, 32.02], [7.91, 10.33, 29.85], [5.16, 11.27, 29.92], [6.8, 12.18, 27.83], [6.15, 9.31, 27.76], [7.9, 10.35, 26.01], [5.12, 11.13, 25.62], [5.8, 6.63, 36.1], [5.31, 3.84, 36.44], [6.96, 4.77, 34.14], [4.16, 5.7, 34.12], [5.8, 6.63, 32.02], [5.31, 3.85, 32.02], [6.92, 4.78, 29.86], [4.17, 5.7, 29.9], [5.77, 6.59, 27.76], [5.25, 3.77, 27.76], [6.98, 4.74, 25.85], [4.09, 5.55, 25.67]], "largest_force_eV_per_A": 0.024}, "notes_on_the_results": {"known_limit": "Against measurements of liquid metals on crystals with a gap, this method's works of separation did worse than predicting no change. They are those of ideal, clean faces, and can be many times the measured ones, above all on diamond, SiC and nitrides. Where our DFT code holds a lanthanide's 4f shell in the core, it uses pslibrary's PAW files with an added f projector. That projector was set by agreement with VASP, so a repeat in VASP isn't wholly independent. "}, "run_times": ["structure search with the learned potential PET-MAD and D3 (308 atoms): 864 s on 16 vCPUs (AMD EPYC).", "r²SCAN+rVV10 potentials and edges of a bulk crystal in our DFT code (40 atoms): 13 s on 16 vCPUs (AMD EPYC).", "HSE06 band edges of a bulk crystal in our DFT code (40 atoms): 102 s on 60 vCPUs (AMD EPYC).", "r²SCAN+rVV10 relaxation of a slab in our DFT code, 4 runs (308 atoms): 6,213 to 8,817 s each on 60 vCPUs (Intel Xeon).", "r²SCAN+rVV10 single point of a slab in our DFT code, 2 runs (308 atoms): 3,646 to 5,311 s each on 60 vCPUs (Intel Xeon).", "r²SCAN+rVV10 relaxation of a slab in our DFT code, 2 runs (200 atoms): 2,514 to 2,683 s each on 16 vCPUs (Intel Xeon).", "r²SCAN+rVV10 single point of a slab in our DFT code, 2 runs (200 atoms): 1,506 to 1,581 s each on 16 vCPUs (Intel Xeon).", "r²SCAN+rVV10 relaxation of a slab in our DFT code (108 atoms): 234 s on 16 vCPUs (Intel Xeon).", "r²SCAN+rVV10 single point of a slab in our DFT code (108 atoms): 178 s on 16 vCPUs (Intel Xeon)."]}